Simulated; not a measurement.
{"formula": "FrPO2N2H4", "space_group": "P4_32_12", "property": "Bader charges", "method": {"name": "r²SCAN, with Bader's analysis of the density", "program": "our DFT code", "known_error": "In our tests on over 100 crystals, our DFT code's and VASP's mean charges of an element differed by 0.01 e in the median, and by about 0.3 e at most, in perchlorates, where our DFT code's match a calculation with all the electrons."}, "notes": ["A Bader charge is not an oxidation state: in a salt it's usually smaller, and in an alloy it also counts how the atoms share the space.", "Our own script averages the atoms' charges, and gives any maximum of the density on a bond between two like atoms of a non-metal or metalloid to those atoms.", "The values leave out spin–orbit coupling.", "The remaining notes are on the crystal's structure and ground state.", "Nearly all the compounds of Fr from which the hull is built are copies of like elements' compounds, so a missing competing phase is likelier than usual.", "The gap in r²SCAN is typically 20 to 30% too narrow, by our tests."], "values": {"mean_charges_e": {"Fr": 0.91, "P": 3.74, "O": -1.58, "N": -1.59, "H": 0.42}, "mean_basin_volumes_Å3": {"Fr": 38.6, "P": 3.2, "O": 18.7, "N": 17.1, "H": 3.4}}, "structure": {"cell": {"a": 5.707, "c": 15.596}, "sites": [["Fr", "4a", 0.1467, 0.1467, 0], ["P", "4a", 0.6053, 0.6053, 0], ["O", "8b", 0.1503, 0.128, 0.2082], ["N", "8b", 0.1395, 0.6922, 0.1718], ["H", "8b", 0.0219, 0.3677, 0.4409], ["H", "8b", 0.2112, 0.2184, 0.6129]], "relaxed_in": "r²SCAN", "starting_structure": "a guess, made by putting other elements into another crystal's structure, with its cell estimated from like compounds, by learned potentials and a fit to DFT's volumes"}, "ground_state": {"method": "r²SCAN", "program": "our DFT code", "energy_above_hull_meV_per_atom": 0, "magnetic_order": "none"}, "run_times": {"this_property": ["Our DFT code, r²SCAN single point with Bader charges (40 atoms, 100 k-points): 37 s on 16 vCPUs (Intel Xeon)."]}}